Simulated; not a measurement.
{"series": "Adsorption of InMe3 on hydroxylated (0001) faces of semiconductors", "what_changes": "the compound", "about": "These values are gathered from the members' own records, and the series may have further members that aren't given here. A pair of members is compared in the methods that have both. The methods disagree on it if two put it in opposite orders, each by more than any stated margin, and it's otherwise too close to tell if one is within that margin. Signs are counted likewise. A percentage is null where the mean size is within the margin. Agreement between methods doesn't show that they're right.", "quantities": [{"quantity": "adsorption energy, in eV", "methods_and_checks": ["Plane-wave PAW DFT, with one adsorbate in a periodic slab's cell. A learned potential proposed the poses, r²SCAN+rVV10 relaxed the best, and the other functionals took its lowest structure, which they relaxed again on metals and left as it was elsewhere, so another form may be lower in them. Each value is for the lowest structure found in which the adsorbate stays whole, counted from the clean slab and the free adsorbate, and is negative for binding. A member that reacted in every start, or in effect in its lowest structure, is missing. Reactions weren't searched for and no barrier was calculated, so a member with no remark on a lower product may be only metastable too. Members can also differ in their cell, as each one's coverage shows, and unlike surfaces in their slab's thickness and in how fully they're ended."], "members": [{"member": "4H-SiC(0001), with one OH on each top Si atom", "note": "1.0 per nm²; In partly bonded to the surface's O at 2.61 Å; its class is unchecked against measurements", "r²SCAN+rVV10": -0.69, "rev-vdW-DF2": -0.52, "RPBE-D3": -0.53, "HSE06-D3": -0.7, "ωB97M-V": -0.71}, {"member": "AlN(0001), with OH on three in four of the top Al atoms and H₂O on the rest", "note": "1.0 per nm²; In bonded to the surface's O at 2.36 Å, with 2 O–H bonds of the slab opened; counted from a metastable form of the clean slab; its class is unchecked against measurements", "r²SCAN+rVV10": -1.01, "rev-vdW-DF2": -0.78, "RPBE-D3": -0.72, "HSE06-D3": -1.03, "ωB97M-V": -0.98}, {"member": "GaN(0001), with OH on three in four of the top Ga atoms and H₂O on the rest", "note": "1.0 per nm²; In bonded to the surface's O at 2.38 Å, with 1 O–H bond of the slab opened; counted from a metastable form of the clean slab; its class is unchecked against measurements", "r²SCAN+rVV10": -0.95, "rev-vdW-DF2": -0.72, "RPBE-D3": -0.7, "HSE06-D3": -0.96, "ωB97M-V": -0.92}, {"member": "hydroxylated wurtzite ZnO(0001), with 5.6 bridging OH per nm²", "note": "0.9 per nm²; In bonded to the surface's O at 2.20 Å, with 6 Zn–O bonds of the slab opened; the search also met a lower product of a reaction, at -2.18 eV in r²SCAN+rVV10; its class is unchecked against measurements", "r²SCAN+rVV10": -1.59, "rev-vdW-DF2": -1.14, "RPBE-D3": -1.5, "HSE06-D3": -1.5, "ωB97M-V": -1.41}], "agreement": {"margin": 0.05, "all methods": {"on_each_member's_sign": {"agree": 4, "disagree": 0}, "on_each_pair's_order": {"agree": 5, "disagree": 0, "too_close_to_tell": 1}}, "rev-vdW-DF2 against r²SCAN+rVV10": {"on_each_member's_sign": {"agree": 4, "disagree": 0}, "on_each_pair's_order": {"agree": 6, "disagree": 0}, "mean_difference": 0.27, "mean_absolute_difference_as_percent_of_the_mean_size": 25.5, "mean_absolute_difference_in_changes_between_members_as_percent_of_their_mean_size": 30.4}, "RPBE-D3 against r²SCAN+rVV10": {"on_each_member's_sign": {"agree": 4, "disagree": 0}, "on_each_pair's_order": {"agree": 5, "disagree": 0, "too_close_to_tell": 1}, "mean_difference": 0.198, "mean_absolute_difference_as_percent_of_the_mean_size": 18.6, "mean_absolute_difference_in_changes_between_members_as_percent_of_their_mean_size": 25.0}, "HSE06-D3 against r²SCAN+rVV10": {"on_each_member's_sign": {"agree": 4, "disagree": 0}, "on_each_pair's_order": {"agree": 6, "disagree": 0}, "mean_difference": 0.0125, "mean_absolute_difference_as_percent_of_the_mean_size": 3.1, "mean_absolute_difference_in_changes_between_members_as_percent_of_their_mean_size": 12.0}, "ωB97M-V against r²SCAN+rVV10": {"on_each_member's_sign": {"agree": 4, "disagree": 0}, "on_each_pair's_order": {"agree": 6, "disagree": 0}, "mean_difference": 0.055, "mean_absolute_difference_as_percent_of_the_mean_size": 6.1, "mean_absolute_difference_in_changes_between_members_as_percent_of_their_mean_size": 21.7}}}]}